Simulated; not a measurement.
{"formula": "CaBiAuSe3", "space_group": "P2_1/m", "property": "plasma frequency and Fermi velocity", "method": {"name": "r²SCAN+rVV10", "program": "The DFT code and BoltzTraP2 26.3.1", "known_error": "In our tests on 28 metals, its plasma frequencies missed the measured ones by 13% in the median and were mostly too high, most of all in the magnets Fe and FeSn, at 1.7 and 2.6 times the measured."}, "notes": ["BoltzTraP2 interpolated the bands from 3938 irreducible k-points. The sums over the Fermi surface are at 300 K, without spin–orbit coupling. The plasma frequency is Drude's, unscreened. All electrons are taken to have one mean free path λ, which isn't calculated. Correlations that make electrons heavier are left out."], "caution": "Some of these results are doubtful; see the notes after them.", "values": {"plasma_frequency_eV": 1.55, "rms_fermi_velocity_1e5_m_per_s": 6.03, "resistivity_times_mean_free_path_1e-16_ohm_m2": 127, "lowest_plasma_frequency_eV": 0.19, "highest_plasma_frequency_eV": 2.02, "resistivity_times_mean_free_path_along_best_axis_1e-16_ohm_m2": 73.6, "resistivity_times_mean_free_path_along_worst_axis_1e-16_ohm_m2": null}, "structure": {"cell": {"a": 8.138, "b": 3.989, "c": 10.078, "beta": 116.69}, "sites": [["Ca", "2e", 0.2662, 0.25, 0.2431], ["Bi", "2e", 0.7435, 0.25, 0.1645], ["Au", "2e", 0.1122, 0.25, 0.499], ["Se", "2e", 0.0516, 0.25, 0.8936], ["Se", "2e", 0.5467, 0.25, 0.8604], ["Se", "2e", 0.6828, 0.25, 0.4992]], "relaxed_in": "r²SCAN+rVV10", "starting_structure": "a guess, made by putting other elements into a known structure and scaling its cell"}, "ground_state": {"method": "r²SCAN+rVV10", "program": "dft", "energy_above_hull_meV_per_atom": 95, "magnetic_order": "none"}, "notes_on_the_results": {"notes": ["The plasma frequency is 2.02 eV along b, 1.77 along a and 0.19 normal to the ab plane, with a root mean square of 1.55. On their own k-mesh, these sums have 0.062 states per eV and atom at the Fermi level.", "The resistivity times λ is 73.6 × 10⁻¹⁶ Ω m² along b, 101 along a and 8600 normal to the ab plane, with a harmonic mean of 127. A product of over 999 isn't given as a value, since it is only rough, and the k-mesh's noise can make it far too low.", "A plasma frequency under 0.2 eV may be mostly the k-mesh's noise.", "The remaining notes are on the crystal's structure and ground state.", "The crystal's relaxation moved far from the starting structure."]}, "run_times": {"this_property": ["r²SCAN+rVV10 single point with band energies, 11 runs (12 atoms, 144 k-points): from 14 s (bands at 74 k-points) to 69 s (bands at 1,441 k-points) on 16 vCPUs (AMD EPYC), summing to 7.2 min.", "BoltzTraP2, band interpolation and Boltzmann transport, 4 runs (12 atoms, 3 bands): from 3 s (74 irreducible k-points) to 9 s (1,441 irreducible k-points) on 4 vCPUs (Intel Xeon), summing to 19 s.", "BoltzTraP2, band interpolation and Boltzmann transport (12 atoms, 3 bands, 3,938 irreducible k-points): 36 s on 32 vCPUs (AMD EPYC).", "Together these used 2.3 vCPU-hours."]}}